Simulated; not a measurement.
{"formula": "Ho2(CO3)3", "space_group": "I2_13", "property": "Bader charges", "method": {"name": "r²SCAN, with Bader's analysis of the density", "program": "our DFT code", "known_error": "In our tests on ten compounds of lanthanides with 4f in the core, our DFT code's charge on the lanthanide was 0.03 to 0.08 e higher than VASP's, and no other element's differed by more."}, "notes": ["A Bader charge is not an oxidation state: in a salt it's usually smaller, and in an alloy it also counts how the atoms share the space.", "Our own script averages the atoms' charges, and gives any maximum of the density on a bond between two like atoms of a non-metal or metalloid to those atoms.", "The remaining notes are on the crystal's structure and ground state.", "Ho is calculated as trivalent, with its 4f electrons held in the core, so their moment and levels are left out. Its PAW file is pslibrary's, regenerated with an added f projector that was set by agreement with VASP.", "The gap in r²SCAN is usually too narrow, but the 4f levels that are left out, above all Pr's and Tb's, can really lie inside a wide gap, and make the real one narrower still."], "structure": {"cell": {"a": 9.062}, "sites": [["Ho", "8a", 0.0286, 0.0286, 0.0286], ["C", "12b", 0.3381, 0, 0.25], ["O", "12b", 0.4796, 0, 0.25], ["O", "24c", -0.002, 0.1271, 0.2698]], "relaxed_in": "r²SCAN", "starting_structure": "a guess, made by putting other elements into another crystal's structure, and relaxing or resizing it with learned potentials"}, "values": {"mean_charges_e": {"Ho": 2.31, "C": 2.39, "O": -1.31}, "mean_basin_volumes_Å3": {"Ho": 13.0, "C": 3.3, "O": 14.9}}, "ground_state": {"method": "r²SCAN", "program": "our DFT code", "energy_above_hull_meV_per_atom": 0, "magnetic_order_without_4f_moments": "none"}, "notes_on_the_results": {"notes": ["The basins leave out 9% of the cell, where the density is under 0.001 electrons per bohr³."]}, "run_times": {"this_property": ["Our DFT code, r²SCAN single point with Bader charges (28 atoms, 5×5×5 k-mesh): 43 s on 4 vCPUs (Intel Xeon)."]}}